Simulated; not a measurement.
{"series": "Single impacts of Ar at 35 eV on Si(100), along the normal, aimed at a point 0.1 Å from the highest atom of the first element in the host's formula", "what_changes": "the surface's ending or coverage, and with it the atoms at the aim", "about": "These values are gathered from the members' own records, and the series may have further members that aren't given here. A pair of members is compared in the methods that have both. The methods disagree on it if two put it in opposite orders, each by more than any stated margin, and it's otherwise too close to tell if one is within that margin. Signs are counted likewise. A percentage is null where the mean size is within the margin. Agreement between methods doesn't show that they're right.", "quantities": [{"quantity": "the share of its energy that the projectile takes away, in %", "methods_and_checks": ["Each value is from one trajectory of a neutral atom into a slab at rest, by Born–Oppenheimer dynamics in VASP in the functional that is named. It hasn't been checked against measurements. The periodic cells are small, which can change what leaves and the damage. Such cells were tested against much larger ones with Ar, on a learned potential. Where either cell lost an atom off its top, both lost as many in about 70%. The counts of broken bonds differed by 28% of their mean. Bonds are judged by distance."]}, {"quantity": "the projectile's greatest depth beneath the top layer of Si atoms, in Å", "methods_and_checks": ["Each value is from one trajectory of a neutral atom into a slab at rest, by Born–Oppenheimer dynamics in VASP in the functional that is named. It hasn't been checked against measurements. That layer's height is the one above which the slab at rest has about one such atom per 30 Å²."]}, {"quantity": "the greatest kinetic energy of any of the slab's atoms, in eV", "methods_and_checks": ["Each value is from one trajectory of a neutral atom into a slab at rest, by Born–Oppenheimer dynamics in VASP in the functional that is named. It hasn't been checked against measurements."]}, {"quantity": "the potential energy at the step with the greatest force on the projectile, in eV", "methods_and_checks": ["Single points in VASP on structures from one r²SCAN trajectory for each member, counted from the slab at rest and the projectile far away. All the methods share those structures, and what an impact leaves is partly chance, so their agreement doesn't make a jump between members a trend. No such energy has been checked against a measurement."], "agreement": {"margin": 0.2, "all methods": {"on_each_pair's_order": {"agree": 20, "disagree": 0, "too_close_to_tell": 1}}, "r²SCAN+rVV10 against r²SCAN": {"on_each_pair's_order": {"agree": 21, "disagree": 0}, "mean_difference": -0.143, "mean_absolute_difference_as_percent_of_the_mean_size": 0.9}, "PBEsol against r²SCAN": {"on_each_pair's_order": {"agree": 20, "disagree": 0, "too_close_to_tell": 1}, "mean_difference": -0.813, "mean_absolute_difference_as_percent_of_the_mean_size": 5.0}, "RPBE against r²SCAN": {"on_each_pair's_order": {"agree": 20, "disagree": 0, "too_close_to_tell": 1}, "mean_difference": 0.339, "mean_absolute_difference_as_percent_of_the_mean_size": 2.1}, "HSE06 against r²SCAN": {"on_each_pair's_order": {"agree": 1, "disagree": 0}, "mean_difference": 0.145, "mean_absolute_difference_as_percent_of_the_mean_size": 1.0}}}, {"quantity": "the lasting energy of the relaxed slab and of all that left it, in eV"}]}